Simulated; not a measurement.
{"material": "Cmcm ScGe(010) on Fmmm Rb₂P₃(011)", "family": "metals on semiconductors and insulators", "design": {"substrate": "Rb2P3", "film": "ScGe", "fit": 1}, "method": "One abrupt interface between two stoichiometric slabs in vacuum, at 0 K, with the film strained to the substrate. Indices are on the axes of each space group's standard setting. Each crystal was relaxed beforehand in r²SCAN+rVV10 in VASP. The learned potential PET-MAD ranked its faces and endings, and with D3 chose the arrangement, and but for magnetic metals and some other magnets set the film's thinning and inner displacements and each slab's far face, which DFT holds as they are. r²SCAN+rVV10 in our DFT code (PAW, 480 eV, dipole correction) relaxed up to 6 Å on each side of the interface, and the same atoms of each slab alone, for up to three pairs of endings. The values are those of the pair with the highest work of separation less the cost of its two cuts, which is the potential's less what the bare slabs gain in DFT. Band edges are those of the unstrained bulk crystals in HSE06, plus any spin–orbit shift from r²SCAN in VASP, lined up by the atoms' potentials in each slab's middle, and followed to the interface along any field there.", "check_against_measurements": {"summary": "The barriers were compared with published measurements on 249 pairs, whatever face was measured and with a pair's two barriers related by its measured gap, and were 0.45 eV off for electrons and 0.53 for holes (root mean square), with the largest misses on wide gaps. Their differences between two substrates under one metal beat predicting none, though for electrons only narrowly without the gaps of over 5 eV, but those between two metals on one substrate didn't: they were 0.44 eV off against 0.38, though 70% of those measured at 0.2 eV or more had the right sign. The works were compared with those of 62 pairs, mostly from liquid drops on ceramics or glass and then raised by 28% (the median by which the solid metals' calculated surface energies exceed their liquids' measured surface tensions), and were 0.76 J/m² too high on average, most of all on nitrides, SiC and diamond, and their differences were worse than predicting none (1.04 against 0.54 J/m²). The dipole is unchecked. Where two metals' barriers were calculated to differ by 0.65 eV or more, the measured difference was typically a third of that, so a ranking of metals is the calculation's, and may not hold in real contacts. The 25 electron barriers that were calculated at 0.6 eV or less, with 1.5 eV or more for holes, were 0.5 eV too low on average. About a fifth of the library was added after this comparison: most of its magnets, ordered alloys and semimetals, every crystal of over 24 atoms, and those with Pr, Nd or a noble gas. Eleven electron barriers with those metals, seven of them Cr's, were then 0.77 eV off, or 0.43 without Cr on BN, which was 2.2 eV too low. Three more were stopped unfinished.", "properties": {"electron barrier": {"bar": "missed, with an error in a change of substrate of 0.63 eV, against a bar of 0.40 and 1.31 for predicting no change", "least_change_taken_as_resolved": "0.65 eV"}, "hole barrier": {"bar": "missed, with an error in a change of substrate of 0.80 eV, against a bar of 0.40 and 1.71 for predicting no change", "least_change_taken_as_resolved": "0.8 eV"}}, "failed": {"a barrier's change between two metals on one substrate": "an error of 0.44 eV, against a bar of 0.40 and 0.38 for predicting no change", "work of separation": "an error in a change of 1.04 J/m², against a bar of 0.45 and 0.54 for predicting no change"}}, "known_limit": "Against measurements of liquid metals on crystals with a gap, this method's works of separation did worse than predicting no change. They are those of ideal, clean faces, and can be many times the measured ones, above all on diamond, SiC and nitrides.", "warnings": ["Nothing tests how far the two crystals would react in time, or whether this interface could be grown. Other faces, endings or oxygen contents can give very different values."], "caution": "Some of these results are doubtful; see the notes after them.", "substrate": {"formula": "Rb2P3", "space_group": "Fmmm", "lattice_lengths_A": [8.96, 9.588, 14.57], "face": "(011)", "cells_in_the_ending": 1, "outer_planes_before_relaxing": "Rb, P at 0.6 Å, P₂ at 1.2 Å, Rb₂ at 1.7 Å", "on_the_relaxed_bare_face": "each element's outermost atom lies at a depth of 0.0 Å for Rb and 0.7 Å for P", "hse06_gap_eV": 1.36, "r2scan_rvv10_gap_without_spin_orbit_coupling_eV": 0.94, "spin_orbit_coupling_included": true, "bare_ionisation_energy_eV": 2.54, "bare_electron_affinity_eV": 1.18}, "film": {"formula": "ScGe", "space_group": "Cmcm", "lattice_lengths_A": [4.009, 10.064, 3.758], "face": "(010)", "cells_in_the_ending": 1, "outer_planes_before_relaxing": "Sc, Ge at 0.5 Å, Ge at 2.3 Å, Sc at 2.7 Å", "on_the_relaxed_bare_face": "each element's outermost atom lies at a depth of 0.0 Å for Sc and 0.2 Å for Ge", "note": "The lattice lengths are the unstrained crystal's, and the bare levels the strained film's.", "bare_work_function_eV": 3.01}, "fit": "5 cells of ScGe(010) on 1 of Rb₂P₃(011), with [10-2] along [01-1], in 78.1 Å² and 120 atoms; the film is strained by +4.6% and −0.8% in the plane and −0.4% along its normal", "values": {"electron_barrier_eV": 0.12, "hole_barrier_eV": 1.23, "work_of_separation_J_per_m2": 0.83, "shortest_distance_across_A": 2.63, "interface_dipole_eV": 1.7}, "standard_errors": {"electron_barrier_eV": 0.2, "hole_barrier_eV": 0.2, "interface_dipole_eV": 0.2}, "definitions": {"electron_barrier_eV": "The substrate's conduction edge less the Fermi level.", "hole_barrier_eV": "The Fermi level less the substrate's valence edge.", "work_of_separation_J_per_m2": "The energy to part the interface into two relaxed slabs, with the film still strained.", "shortest_distance_across_A": "The shortest distance between an atom of the substrate and one of the film.", "interface_dipole_eV": "How far joining raises the film's levels against the substrate's, from where a common vacuum level puts them.", "standard_errors": "Rough allowances for tied endings, a field in a slab, charge in r²SCAN's bands or a semimetal's gap on the k-mesh. They aren't statistical, and leave out the method's own error."}, "search": ["the learned potential PET-MAD, with D3's dispersion, relaxed 32 placings of 2 pairs of endings, and has a work of separation of 0.98 J/m² for this one", "Rb₂P₃ ends, before relaxing and in one cell of its face, in Rb, P at 0.6 Å, P₂ at 1.2 Å, Rb₂ at 1.7 Å", "ScGe ends, before relaxing and in one cell of its face, in Sc, Ge at 0.5 Å, Ge at 2.3 Å, Sc at 2.7 Å"], "other_endings": ["in the same DFT with Rb₂P₃ ending in Rb, P at 1.1 Å, P₂ at 1.7 Å, Rb₂ at 2.3 Å, which ranks 0.35 J/m² behind: electron barrier 0.61 eV, hole barrier 0.75 eV, dipole +1.33 eV and work of separation 0.45 J/m², with a bare ionisation energy of 2.43 eV for Rb₂P₃ and Sc–P nearest across (its joined cell's furthest atom, of Rb, moved 1.08 Å)"], "bonding": "shortest distance across 2.63 Å (Sc–P, the film's atom first); contacts within 1.17 times their covalent radii and 0.7 Å of both atoms' shortest: Sc–P 9.0 per nm² at 2.63–3.13 Å, Ge–Rb 3.8 per nm² at 3.36–3.80 Å, Sc–Rb 3.8 per nm² at 4.01–4.24 Å", "structure": {"cell_A": [[8.721, 0.0, 0.0], [0.0, 8.96, 0.0], [0.0, 0.0, 51.2]], "symbols": "Rb P P P Rb Rb P P P Rb Rb P P P Rb Rb P P P Rb Rb P P P Rb Rb P P P Rb Rb P P P Rb Rb P P P Rb Rb P P P Rb Rb P P P Rb Rb P P P Rb Rb P P P Rb Sc Ge Ge Sc Sc Ge Ge Sc Sc Ge Ge Sc Sc Ge Ge Sc Sc Ge Ge Sc Sc Ge Ge Sc Sc Ge Ge Sc Sc Ge Ge Sc Sc Ge Ge Sc Sc Ge Ge Sc Sc Ge Ge Sc Sc Ge Ge Sc Sc Ge Ge Sc Sc Ge Ge Sc Sc Ge Ge Sc", "substrate_atoms": 60, "positions_from_the_learned_potential_A": [[4.99, 4.49, 6.83], [2.52, 8.96, 7.59], [3.44, 1.82, 8.16], [3.43, 7.13, 8.17], [0.04, 2.09, 8.87], [0.03, 6.87, 8.86], [5.36, 7.11, 9.1], [5.37, 1.84, 9.08], [6.16, 8.95, 9.9], [3.33, 4.48, 10.49], [3.03, 0.0, 11.04], [0.03, 4.48, 11.47], [0.91, 6.34, 12.14], [0.9, 2.63, 12.15], [6.18, 6.72, 12.71], [6.18, 2.24, 12.71], [2.72, 2.63, 13.3], [2.72, 6.33, 13.3], [3.63, 4.48, 13.9], [0.67, 0.0, 14.46], [0.34, 4.48, 14.97], [6.1, 8.96, 15.53], [7.01, 1.85, 16.13], [7.01, 7.11, 16.13], [3.55, 2.24, 16.72], [3.55, 6.72, 16.72], [0.08, 7.11, 17.31], [0.08, 1.85, 17.31], [0.99, 0.0, 17.91], [6.75, 4.48, 18.47], [6.42, 0.0, 18.97], [3.47, 4.48, 19.53], [4.37, 6.33, 20.13], [4.37, 2.63, 20.13], [0.91, 6.72, 20.72], [0.91, 2.24, 20.72], [6.17, 2.63, 21.31], [6.17, 6.33, 21.31], [7.08, 4.48, 21.91], [4.12, 0.0, 22.47], [3.79, 4.48, 22.98], [0.83, 8.96, 23.54], [1.74, 1.85, 24.14], [1.74, 7.11, 24.14], [7.0, 2.24, 24.73], [7.0, 6.72, 24.73], [3.62, 7.12, 25.23], [3.62, 1.86, 25.19], [4.38, 0.02, 26.05], [1.52, 4.57, 26.35], [1.2, 8.87, 27.01], [6.5, 4.58, 29.28], [7.44, 6.54, 29.18], [7.58, 3.38, 27.83], [4.09, 6.7, 28.63], [4.0, 2.63, 28.44], [0.58, 2.61, 28.98], [0.88, 6.41, 29.52], [1.68, 4.37, 29.72], [6.57, 0.56, 28.87], [7.6, 3.09, 44.37], [1.5, 3.98, 44.16], [8.47, 4.87, 42.25], [2.37, 5.77, 41.78], [8.47, 4.87, 39.52], [0.63, 2.19, 39.04], [0.63, 6.66, 37.25], [1.5, 3.98, 36.78], [7.62, 3.03, 34.53], [1.5, 3.97, 34.06], [8.43, 4.85, 32.46], [2.24, 5.76, 31.84], [0.62, 6.67, 44.37], [3.24, 7.57, 44.16], [1.49, 8.46, 42.25], [4.11, 0.39, 41.78], [1.5, 8.46, 39.52], [2.37, 5.77, 39.04], [2.37, 1.29, 37.25], [3.24, 7.56, 36.78], [0.62, 6.69, 34.52], [3.25, 7.55, 34.04], [1.5, 8.52, 32.17], [4.13, 0.39, 31.99], [2.37, 1.29, 44.37], [4.98, 2.19, 44.16], [3.24, 3.08, 42.25], [5.86, 3.98, 41.78], [3.24, 3.08, 39.52], [4.11, 0.39, 39.04], [4.11, 4.87, 37.25], [4.99, 2.18, 36.78], [2.38, 1.31, 34.51], [4.99, 2.2, 34.04], [3.38, 3.03, 32.17], [5.94, 3.99, 31.79], [4.11, 4.88, 44.37], [6.73, 5.77, 44.16], [4.98, 6.67, 42.25], [7.6, 7.56, 41.78], [4.99, 6.66, 39.52], [5.86, 3.98, 39.04], [5.86, 8.46, 37.25], [6.73, 5.77, 36.78], [4.09, 4.86, 34.5], [6.69, 5.77, 34.07], [4.93, 6.69, 32.18], [7.72, 7.39, 31.71], [5.86, 8.46, 44.37], [8.47, 0.4, 44.16], [6.73, 1.29, 42.25], [0.62, 2.19, 41.78], [6.73, 1.29, 39.52], [7.6, 7.56, 39.04], [7.6, 3.08, 37.25], [8.48, 0.39, 36.78], [5.89, 8.46, 34.51], [8.51, 0.39, 33.98], [6.78, 1.26, 32.19], [0.68, 2.32, 31.63]], "relaxed_positions_A": [[4.99, 4.49, 6.83], [2.52, 8.96, 7.59], [3.44, 1.82, 8.16], [3.43, 7.13, 8.17], [0.04, 2.09, 8.87], [0.03, 6.87, 8.86], [5.36, 7.11, 9.1], [5.37, 1.84, 9.08], [6.16, 8.95, 9.9], [3.33, 4.48, 10.49], [3.03, 0.0, 11.04], [0.03, 4.48, 11.47], [0.91, 6.34, 12.14], [0.9, 2.63, 12.15], [6.18, 6.72, 12.71], [6.18, 2.24, 12.71], [2.72, 2.63, 13.3], [2.72, 6.33, 13.3], [3.63, 4.48, 13.9], [0.67, 0.0, 14.46], [0.34, 4.48, 14.97], [6.1, 8.96, 15.53], [7.01, 1.85, 16.13], [7.01, 7.11, 16.13], [3.55, 2.24, 16.72], [3.55, 6.72, 16.72], [0.08, 7.11, 17.31], [0.08, 1.85, 17.31], [0.99, 0.0, 17.91], [6.75, 4.48, 18.47], [6.42, 0.0, 18.97], [3.47, 4.48, 19.53], [4.37, 6.33, 20.13], [4.37, 2.63, 20.13], [0.91, 6.72, 20.72], [0.91, 2.24, 20.72], [6.17, 2.63, 21.31], [6.17, 6.33, 21.31], [7.08, 4.48, 21.91], [4.12, 0.0, 22.47], [3.79, 4.48, 22.98], [0.83, 8.96, 23.54], [1.74, 1.85, 24.14], [1.74, 7.11, 24.14], [7.0, 2.24, 24.73], [7.0, 6.72, 24.73], [3.59, 7.12, 25.25], [3.58, 1.87, 25.23], [4.45, 0.02, 25.92], [1.52, 4.58, 26.38], [1.19, 8.86, 27.05], [6.49, 4.62, 29.22], [7.47, 6.58, 29.07], [7.59, 3.4, 27.82], [4.12, 6.77, 28.66], [4.03, 2.6, 28.49], [0.58, 2.6, 29.0], [0.9, 6.4, 29.5], [1.76, 4.39, 29.62], [6.62, 0.6, 28.91], [7.61, 3.07, 44.4], [1.5, 3.97, 44.19], [8.48, 4.86, 42.28], [2.38, 5.76, 41.81], [8.48, 4.86, 39.55], [0.63, 2.17, 39.07], [0.63, 6.65, 37.29], [1.51, 3.96, 36.81], [7.62, 3.03, 34.55], [1.5, 3.97, 34.08], [8.44, 4.82, 32.38], [2.24, 5.76, 31.82], [0.63, 6.66, 44.4], [3.25, 7.55, 44.19], [1.5, 8.44, 42.28], [4.12, 0.38, 41.81], [1.5, 8.44, 39.55], [2.38, 5.75, 39.07], [2.38, 1.27, 37.29], [3.25, 7.55, 36.81], [0.63, 6.68, 34.54], [3.26, 7.54, 34.09], [1.48, 8.51, 32.21], [4.12, 0.37, 32.04], [2.37, 1.28, 44.4], [4.99, 2.18, 44.19], [3.25, 3.07, 42.28], [5.86, 3.96, 41.81], [3.25, 3.07, 39.55], [4.12, 0.38, 39.07], [4.12, 4.86, 37.29], [4.99, 2.17, 36.81], [2.36, 1.29, 34.55], [4.99, 2.17, 34.09], [3.33, 3.02, 32.2], [5.92, 3.99, 31.78], [4.12, 4.86, 44.4], [6.74, 5.76, 44.19], [4.99, 6.65, 42.28], [7.61, 7.55, 41.81], [4.99, 6.65, 39.55], [5.87, 3.96, 39.07], [5.87, 8.44, 37.29], [6.74, 5.75, 36.81], [4.1, 4.86, 34.5], [6.74, 5.73, 34.08], [4.96, 6.66, 32.13], [7.7, 7.37, 31.7], [5.86, 8.45, 44.4], [8.48, 0.38, 44.19], [6.73, 1.28, 42.28], [0.63, 2.17, 41.81], [6.74, 1.27, 39.55], [7.61, 7.55, 39.07], [7.61, 3.07, 37.29], [8.48, 0.38, 36.81], [5.9, 8.42, 34.52], [8.49, 0.39, 34.03], [6.79, 1.25, 32.2], [0.67, 2.28, 31.66]], "largest_force_eV_per_A": 0.054}, "notes_on_the_results": {"warnings": ["The Fermi level has reached r²SCAN's own conduction band, whose carriers hold it back, so the barriers are less sure. The edges are read just behind the relaxed atoms.", "The joined cell has rearranged, moving an atom of Rb in Rb₂P₃ by 1.9 Å, and another search could end elsewhere."]}, "run_times": ["structure search with the learned potential PET-MAD and D3 (120 atoms): 189 s on 16 vCPUs (Intel Xeon).", "r²SCAN+rVV10 potentials and edges of a bulk crystal in our DFT code (10 atoms): 9 s on 16 vCPUs (Intel Xeon).", "HSE06 band edges of a bulk crystal in our DFT code (10 atoms): 11 s on 16 vCPUs (AMD EPYC).", "r²SCAN+rVV10 relaxation of a slab in our DFT code, 5 runs (60 to 120 atoms): 49 to 376 s each on 16 vCPUs (Intel Xeon).", "r²SCAN+rVV10 single point of a slab in our DFT code, 5 runs (60 to 120 atoms): 35 to 361 s each on 16 vCPUs (Intel Xeon)."]}